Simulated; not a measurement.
{"what": "One Ar atom of 25 eV hits a free monolayer of h-BN, along the normal, as an ion from a plasma would", "aimed_at": "a point 0.1 Å from the highest B atom", "series": "Other records change one of the energy, the projectile, the angle, the aim and the surface.", "method": "Born–Oppenheimer dynamics on r²SCAN forces from plane-wave PAW DFT in VASP, at a cutoff of 400 eV, with the PAW files B_GW, N_GW_new and Ar_GW, the Γ point, Gaussian smearing of 0.08 eV and no dipole correction. Our script moved the atoms by velocity Verlet, with a varying time step. The slab was relaxed in r²SCAN, to forces of 0.01 eV/Å, and starts at rest, with no thermal or zero-point motion. The Ar arrives as a neutral atom with 25 eV far from the surface, and stands for an ion that has been neutralised on its way in. Atoms over 8.1 Å to the side of the first contact have a weak friction, which takes up what would have spread sideways, unless the projectile has touched them or they're off their sites. Spin-polarised states are tried as atoms come loose. They're also tried every 70 steps while a bond is broken. If a trial's state is lower, and the atom or group that gains the moment is loose, that gets the difference back as motion, having been pulled back by too high a state. Otherwise the difference is lost. Whatever comes clear of the slab is taken out of the cell, and its energy is corrected for the rest of its way by calculating it and the slab apart. The run ends 60 fs after the last atom had 1 eV or was on its way out, or at a limit of time or steps. It goes on for up to 510 fs after the hardest collision while a halogen, or a projectile heavier than He, is driven in and most of the energy is potential, since it may then rebound. If a bond has changed, or the slab has gained or lost an atom, it's then relaxed with its back held, which is a sudden quench.", "surface": "The sheet has the bulk crystal's lattice, and hangs free. The cell is B₇₅N₇₅, over 406 Å², and 0.0 Å thick.", "known_errors": "This is one trajectory, and no yield or mean. The first collision changes smoothly with the aim and the energy, but what leaves and what damage stays can change wholly with a shift of a few tenths of an Å, as a real surface's vibrations would bring. The surface is undamaged, where one under a plasma is soon disordered. The electrons stay in their ground state, so an ion's neutralisation energy and any heating of the electrons are left out. The usual cells' sizes and frictions were tested with the learned potential NEP89 and a ZBL repulsion, on 780 impacts of Ar at 25 to 75 eV on 13 surfaces, against cells of about 800 to 1,500 atoms, which for the amorphous ones were wider but no deeper. The projectile's fate was the same in 97%, and the energy that it kept differed by a mean 0.4% of the impact's. Where either cell lost an atom off its top, both lost as many in about 70%. The counts of broken bonds differed by 28% of their mean. The sheet has no substrate, which would stiffen it, and could catch or send back what passes through. This sort of impact hasn't been checked against measurements.", "depths": "Depths count down from the host's top, which is the highest atom of its own elements in the slab at rest, outside any loose molecule, and are negative above that. Bonds are judged by distance.", "first_atoms_near_the_line_of_flight_in_r²SCAN": [{"atom": "B", "depth_Å": 0.0, "off_the_line_by_Å": 0.1, "bonded_to": "3 N", "its_shortest_bond_Å": 1.44, "Bader_charge_e": 2.22}, {"atom": "N", "depth_Å": 0.0, "off_the_line_by_Å": 1.38, "bonded_to": "3 B", "its_shortest_bond_Å": 1.44, "Bader_charge_e": -2.21}, {"atom": "N", "depth_Å": 0.0, "off_the_line_by_Å": 1.41, "bonded_to": "3 B", "its_shortest_bond_Å": 1.44, "Bader_charge_e": -2.22}, {"atom": "N", "depth_Å": 0.0, "off_the_line_by_Å": 1.54, "bonded_to": "3 B", "its_shortest_bond_Å": 1.44, "Bader_charge_e": -2.22}], "outcome_in_r²SCAN": "The Ar is reflected, and keeps 0.83 eV (3.3% of its energy). Nothing else leaves within 194 fs. No bond is left broken or new.", "the_trajectory_in_r²SCAN": {"fs": 194, "steps": 95, "the_projectile's_greatest_depth_Å": -0.87, "its_closest_approaches_Å": {"B": 1.39, "N": 1.98}, "what_came_clear": [{"what": "Ar", "through": "the top", "clear_after_fs": 135, "kinetic_energy_far_away_eV": 0.83, "degrees_from_the_normal": 1, "turned_by_degrees": 179, "cost_of_the_rest_of_its_way_when_taken_out_eV": 0.03}], "greatest_kinetic_energy_of_one_of_the_slab's_atoms_eV": {"B": {"in_the_trajectory": 5.27, "from_a_head-on_collision_of_two_free_atoms": 16.76}, "N": {"in_the_trajectory": 3.55, "from_a_head-on_collision_of_two_free_atoms": 19.22}}, "where_the_energy_is_at_the_end_eV": {"the_motion_of_all_that_left": 0.83, "the_motion_of_all_that_stayed": 10.55, "potential_energy": 11.78, "taken_up_by_friction": 1.87, "lost_by_the_total's_error": -0.04}, "some_steps": {"columns": ["fs", "the projectile's depth, Å", "its kinetic energy, eV", "its nearest atom, Å", "the slab's kinetic energy, eV", "the potential energy, eV"], "rows": [[1.2, -3.47, 25.03, "B 3.47", 0.0, -0.03], [7.1, -2.82, 24.88, "B 2.82", 0.0, 0.11], [13.0, -2.18, 23.56, "B 2.19", 0.02, 1.41], [19.1, -1.56, 17.65, "B 1.62", 0.51, 6.82], [24.4, -1.16, 6.84, "B 1.39", 4.8, 13.38], [32.8, -0.9, 0.33, "B 1.89", 13.01, 11.63], [72.9, -1.3, 0.62, "B 3.22", 14.76, 9.54], [107.4, -1.94, 0.83, "B 2.84", 10.61, 13.38], [149.3, null, null, null, 12.87, 10.6], [191.2, null, null, null, 10.61, 11.86]]}}, "the_hardest_collision": {"about": "The step with the greatest force on the projectile, before anything had left. Its potential energy counts from the slab at rest and the projectile far away, and is a single point in each method on r²SCAN's structures.", "fs": 24.4, "depth_Å": -1.16, "nearest_atom": "B", "distance_Å": 1.39, "r²SCAN_force_eV_per_Å": 34.2, "the_projectile's_kinetic_energy_eV": 6.84, "potential_energy_eV": {"r²SCAN": 13.38, "r²SCAN+rVV10": 13.24, "PBEsol": 12.49, "RPBE": 13.74}, "the_methods'_spread": "1.25 eV, which is 5% of the impact's energy"}, "starting_structure": {"about": "36 atoms at and beneath the first contact, relaxed in r²SCAN. All places are in Cartesian Å, with x and y from the aim, and z from the host's top. The line of flight crosses x = y = 0 at z = 0.00.", "cell": [[18.754, -10.828, 0.0], [0.0, 21.655, 0.0], [0.0, 0.0, 14.0]], "r²SCAN_gap_on_these_k-points_eV": 5.44, "atoms": ["B -0.09 -0.03 0.00", "N 1.16 -0.76 0.00", "N -0.09 1.41 0.00", "N -1.34 -0.76 0.00", "B 2.41 -0.03 0.00", "B 1.16 2.13 0.00", "B 1.16 -2.20 0.00", "B -1.34 2.13 0.00", "B -1.34 -2.20 0.00", "B -2.59 -0.03 0.00", "N 2.41 1.41 0.00", "N -0.09 -2.92 0.00", "N -2.59 1.41 0.00", "N 3.66 -0.76 0.00", "N 1.16 3.58 0.00", "N 2.41 -2.92 0.00", "N -1.34 3.58 0.00", "N -2.59 -2.92 0.00", "N -3.84 -0.76 0.00", "B 3.66 2.13 0.00", "B 3.66 -2.20 0.00", "B -0.09 4.30 0.00", "B -0.09 -4.36 0.00", "B -3.84 2.13 0.00", "B -3.84 -2.20 0.00", "B 4.91 -0.03 0.00", "B 2.41 4.30 0.00", "B 2.41 -4.36 0.00", "B -2.59 4.30 0.00", "B -2.59 -4.36 0.00", "B -5.10 -0.03 0.00", "N 4.91 1.41 0.00", "N 3.66 3.58 0.00", "N 1.16 -5.09 0.00", "N -3.84 3.58 0.00", "N -1.34 -5.09 0.00"]}, "run_times": ["r²SCAN relaxation in VASP (150 atoms): 1,069 s on 32 vCPUs (AMD EPYC).", "single points of a free atom or molecule in VASP, in several spin states (r²SCAN) (1 atoms): 32 s on 16 vCPUs (AMD EPYC).", "a leg of a r²SCAN trajectory in VASP, 2 runs (151 atoms): 1,232 to 7,336 s each on 32 vCPUs (AMD EPYC).", "single points in VASP (r²SCAN, r²SCAN+rVV10, PBEsol, RPBE), 2 runs (150 to 151 atoms): 364 to 516 s each on 32 vCPUs (Intel Xeon).", "single points of a free atom or molecule in VASP, in several spin states (r²SCAN, r²SCAN+rVV10, PBEsol, RPBE) (1 atoms): 54 s on 16 vCPUs (AMD EPYC).", "r²SCAN single point in VASP, with Bader's charges by critic2 (150 atoms): 297 s on 32 vCPUs (Intel Xeon)."]}